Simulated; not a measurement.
{"series": "Selective deposition: Ta(NMe₂)₅ [pentakis(dimethylamido)tantalum] on a layer of BuSH [butanethiol] on each surface", "what_changes": "the surface", "about": "These values are gathered from the members' own records, and the series may have further members that aren't given here. A pair of members is compared in the methods that have both. The methods disagree on it if two put it in opposite orders, each by more than any stated margin, and it's otherwise too close to tell if one is within that margin. Signs are counted likewise. A percentage is null where the mean size is within the margin. Agreement between methods doesn't show that they're right.", "quantities": [{"quantity": "the whole precursor's adsorption energy on the full layer, in eV", "methods_and_checks": ["Plane-wave PAW DFT on slabs in the DFT code. Learned potentials proposed the structures, r²SCAN+rVV10 converged them, and any other method is a single point on those. Energies have no zero-point terms. Each member has the fastest of its searched reactions, by transition-state theory at 250 °C and 10 Pa, so the sort can change along the series. A product can fall back until its by-product leaves, or until a further step uses it up, which is assumed to take a second. An H atom that splits off an arriving molecule on a metal is assumed not to return. The layer is one packing in a small periodic cell, on an ideal slab, and a missing molecule repeats in every cell. A real layer has a range of gaps, and boundaries and dirt, and can spread aside to make room. A co-reactant can also change it, as by hydrolysing a silane's remaining ligands. So these numbers don't say whether a real film grows. No barrier in a layer has been checked against a measurement. Forty cases on layers were searched again, from another seed and with twice the effort. In r²SCAN+rVV10, 76 bound states moved by 0.06 eV on average (5% of the binding), and three were lower by 0.2 to 0.9 eV. 126 reactions' tops moved by 0.15 eV (13% of their mean distance from the gas's level): 12 were lower by 0.2 to 1.3 eV, and 14 higher by 0.2 to 1.0. So the fastest rate at 250 °C moved over a hundredfold on 17 of 75 faces. Both searches share their potentials and their rules for sites, and can miss the same path. These are calculated steps on ideal slabs, and no forecast of whether or where a film grows, even where the methods agree. A rule that we built on such steps called 22 of 50 published cases of selective deposition rightly (44%), where always saying “no selectivity” gets 25."], "members": [{"member": "bare cubic TaN(100), distorted", "note": "Our TaN(100) has only three planes, which may be too few. ", "r²SCAN+rVV10": -0.67, "rev-vdW-DF2": -0.57, "optB88-vdW": -0.9}]}, {"quantity": "the energy of the fastest reaction's top on the full layer, from the reactants, in eV"}, {"quantity": "the whole precursor's adsorption energy on the layer with one molecule missing, in eV", "methods_and_checks": ["Plane-wave PAW DFT on slabs in the DFT code. Learned potentials proposed the structures, r²SCAN+rVV10 converged them, and any other method is a single point on those. Energies have no zero-point terms. Each member has the fastest of its searched reactions, by transition-state theory at 250 °C and 10 Pa, so the sort can change along the series. A product can fall back until its by-product leaves, or until a further step uses it up, which is assumed to take a second. An H atom that splits off an arriving molecule on a metal is assumed not to return. The layer is one packing in a small periodic cell, on an ideal slab, and a missing molecule repeats in every cell. A real layer has a range of gaps, and boundaries and dirt, and can spread aside to make room. A co-reactant can also change it, as by hydrolysing a silane's remaining ligands. So these numbers don't say whether a real film grows. No barrier in a layer has been checked against a measurement. Forty cases on layers were searched again, from another seed and with twice the effort. In r²SCAN+rVV10, 76 bound states moved by 0.06 eV on average (5% of the binding), and three were lower by 0.2 to 0.9 eV. 126 reactions' tops moved by 0.15 eV (13% of their mean distance from the gas's level): 12 were lower by 0.2 to 1.3 eV, and 14 higher by 0.2 to 1.0. So the fastest rate at 250 °C moved over a hundredfold on 17 of 75 faces. Both searches share their potentials and their rules for sites, and can miss the same path. These are calculated steps on ideal slabs, and no forecast of whether or where a film grows, even where the methods agree. A rule that we built on such steps called 22 of 50 published cases of selective deposition rightly (44%), where always saying “no selectivity” gets 25."], "members": [{"member": "bare cubic TaN(100), distorted", "note": "Our TaN(100) has only three planes, which may be too few. ", "r²SCAN+rVV10": -0.83, "rev-vdW-DF2": -0.67, "optB88-vdW": -1.06}]}, {"quantity": "the energy of the fastest reaction's top on the layer with one molecule missing, from the reactants, in eV"}]}